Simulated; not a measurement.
{"series": "The Σ31 (651)[-111] symmetric tilt boundary in CsCl type crystals", "what_changes": "the crystal", "about": "These values are gathered from the members' own records, and the series may have further members that aren't given here. A pair of members is compared in the methods that have both. The methods disagree on it if two put it in opposite orders, each by more than any stated margin, and it's otherwise too close to tell if one is within that margin. Signs are counted likewise. A percentage is null where the mean size is within the margin. Agreement between methods doesn't show that they're right.", "quantities": [{"quantity": "the boundary's energy, in J/m²", "methods_and_checks": [{"for": ["CoAl"], "about": "DFT at 0 K in the DFT code, on the lowest form that a search with potentials found, but for any that was set aside. The boundary has the crystal's own composition. The parted faces keep the boundary's repeat, with no larger reconstruction, and may keep part of the boundary. A larger repeat or a further search may find a weaker cut. Our energies of conducting compounds' boundaries have no lab check, as we found no usable measurement."}, {"for": ["IrAl", "NiAl", "RhAl", "RuAl"], "about": "DFT at 0 K in the DFT code, on the lowest form that a search with potentials found, but for any that was set aside. r²SCAN relaxed it, and PBEsol and RPBE are single points, scaled to their own bulk volumes. The boundary has the crystal's own composition. The parted faces keep the boundary's repeat, with no larger reconstruction, and may keep part of the boundary. A larger repeat or a further search may find a weaker cut. Our energies of conducting compounds' boundaries have no lab check, as we found no usable measurement."}], "members": [{"member": "CoAl"}, {"member": "IrAl", "r²SCAN": 1.293, "PBEsol": 1.255, "RPBE": 1.084}, {"member": "NiAl", "note": "Few or none of the search's random starts led straight to this form, so a lower one may well exist. The grains are distorted even in their middles (an atom's neighbours lie up to 0.15 Å from their places), so the two boundaries interact. ", "r²SCAN": 1.191, "PBEsol": 1.115, "RPBE": 0.976}, {"member": "RhAl", "r²SCAN": 1.406, "PBEsol": 1.362, "RPBE": 1.182}, {"member": "RuAl", "r²SCAN": 1.578, "PBEsol": 1.571, "RPBE": 1.399}]}, {"quantity": "the work of separation, in J/m²", "methods_and_checks": [{"for": ["CoAl"], "about": "DFT at 0 K in the DFT code, on the lowest form that a search with potentials found, but for any that was set aside. The boundary has the crystal's own composition. The parted faces keep the boundary's repeat, with no larger reconstruction, and may keep part of the boundary. A larger repeat or a further search may find a weaker cut. Our energies of conducting compounds' boundaries have no lab check, as we found no usable measurement."}, {"for": ["IrAl", "NiAl", "RhAl", "RuAl"], "about": "DFT at 0 K in the DFT code, on the lowest form that a search with potentials found, but for any that was set aside. r²SCAN relaxed it, and PBEsol and RPBE are single points, scaled to their own bulk volumes. The boundary has the crystal's own composition. The parted faces keep the boundary's repeat, with no larger reconstruction, and may keep part of the boundary. A larger repeat or a further search may find a weaker cut. Our energies of conducting compounds' boundaries have no lab check, as we found no usable measurement."}], "members": [{"member": "CoAl"}, {"member": "IrAl", "r²SCAN": 3.1, "PBEsol": 3.26, "RPBE": 2.53}, {"member": "NiAl", "note": "Few or none of the search's random starts led straight to this form, so a lower one may well exist. The grains are distorted even in their middles (an atom's neighbours lie up to 0.15 Å from their places), so the two boundaries interact. ", "r²SCAN": 2.66, "PBEsol": 2.81, "RPBE": 2.15}, {"member": "RhAl", "r²SCAN": 2.86, "PBEsol": 3.04, "RPBE": 2.32}, {"member": "RuAl", "r²SCAN": 3.62, "PBEsol": 3.84, "RPBE": 3.02}]}, {"quantity": "the excess volume, in Å³/Å²", "methods_and_checks": [{"for": ["CoAl"], "about": "DFT at 0 K in the DFT code, on the lowest form that a search with potentials found, but for any that was set aside. The boundary has the crystal's own composition. The parted faces keep the boundary's repeat, with no larger reconstruction, and may keep part of the boundary. A larger repeat or a further search may find a weaker cut. Our energies of conducting compounds' boundaries have no lab check, as we found no usable measurement."}, {"for": ["IrAl", "NiAl", "RhAl", "RuAl"], "about": "DFT at 0 K in the DFT code, on the lowest form that a search with potentials found, but for any that was set aside. r²SCAN relaxed it, and PBEsol and RPBE are single points, scaled to their own bulk volumes. The boundary has the crystal's own composition. The parted faces keep the boundary's repeat, with no larger reconstruction, and may keep part of the boundary. A larger repeat or a further search may find a weaker cut. Our energies of conducting compounds' boundaries have no lab check, as we found no usable measurement."}], "members": [{"member": "CoAl"}, {"member": "IrAl", "r²SCAN": 0.37}, {"member": "NiAl", "note": "Few or none of the search's random starts led straight to this form, so a lower one may well exist. The grains are distorted even in their middles (an atom's neighbours lie up to 0.15 Å from their places), so the two boundaries interact. ", "r²SCAN": 0.18}, {"member": "RhAl", "r²SCAN": 0.33}, {"member": "RuAl", "r²SCAN": 0.26}]}]}